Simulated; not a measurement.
{"formula": "Al(TeO3)F", "space_group": "P2_1/c", "property": "band gap", "method": {"name": "HSE06, without phonons or spin–orbit coupling, but for the values that name the coupling", "program": "dft"}, "notes": ["HSE06's band edges were sought on its k-mesh, at points where the ground state's bands lie at or near their edges, and where its own levels pointed to a narrower gap. So a place that symmetry doesn't fix is usually taken from those bands, and is only rough.", "The change that spin–orbit coupling makes to the gap is from HSE06 made self-consistent with it.", "Coordinates of k are in the reciprocal axes of the conventional cell."], "values": {"band_gap_eV": 5.48, "gap_type": "direct", "valence_top_at": "near k = (0, 0.42, 0)", "conduction_bottom_at": "near k = (0, 0.42, 0)", "least_direct_gap_eV": 5.48, "band_gap_with_spin_orbit_eV": 5.36, "gap_type_with_spin_orbit": "indirect, but nearly direct", "least_direct_gap_with_spin_orbit_eV": 5.38}, "structure": {"cell": {"a": 5.051, "b": 4.874, "c": 12.365, "beta": 106.39}, "sites": [["Al", "4e", 0.1043, 0.2466, 0.0669], ["Te", "4e", 0.3225, 0.1925, 0.8316], ["O", "4e", 0.0752, 0.0758, 0.696], ["O", "4e", 0.1102, 0.0627, 0.9296], ["O", "4e", 0.4507, 0.1245, 0.1504], ["F", "4e", 0.226, 0.5596, 0.0105]], "relaxed_in": "r²SCAN", "starting_structure": "a guess, made by putting other elements into another crystal's structure, and relaxing or resizing it with learned potentials"}, "ground_state": {"method": "r²SCAN", "program": "dft", "energy_above_hull_meV_per_atom": 0, "band_gap_eV": 4.61, "band_gap_with_spin_orbit_eV": 4.5, "magnetic_order": "none"}, "notes_on_the_results": {"on_the_method": {"known_error": "In our tests on crystals other than halides to which it gave 4 to 6 eV, HSE06 missed 14 measured band gaps by 0.4 eV on average, nearly always too narrow, and 28 edges of absorption by as much, either way."}}, "run_times": {"this_property": ["HSE06 single point with band energies, 2 runs (24 atoms, 18 k-points): 23 s (bands at 4 k-points) and 28 s (bands at 10 k-points) on 16 vCPUs (AMD EPYC).", "HSE06+SOC single point with band energies (24 atoms, 18 k-points, bands at 4 k-points): 91 s on 32 vCPUs (AMD EPYC).", "Together these used 62 vCPU-minutes."]}}